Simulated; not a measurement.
{"formula": "Zn2PtO4", "space_group": "P4_322", "property": "Bader charges", "method": {"name": "r²SCAN, with Bader's analysis of the density", "program": "our DFT code", "known_error": "In our tests on over 100 crystals, our DFT code's and VASP's mean charges of an element differed by 0.01 e in the median, and by about 0.3 e at most, in perchlorates, where our DFT code's match a calculation with all the electrons."}, "notes": ["Sites are numbered by element in the order of the structure's list, and are given only where an element's atoms differ by 0.05 e or more.", "A Bader charge is not an oxidation state: in a salt it's usually smaller, and in an alloy it also counts how the atoms share the space.", "Our own script averages the atoms' charges, and gives any maximum of the density on a bond between two like atoms of a non-metal or metalloid to those atoms.", "The values leave out spin–orbit coupling.", "The remaining notes are on the crystal's structure and ground state.", "The gap of an oxide of Zn, Cd, In or tetravalent Sn in r²SCAN is often half the real one."], "values": {"mean_charges_e": {"Zn": 1.35, "Pt": 1.59, "O": -1.07}, "charges_of_unlike_sites_e": {"O1": -1.13, "O2": -1.02}, "mean_basin_volumes_Å3": {"Zn": 9.8, "Pt": 12.3, "O": 11.5}}, "structure": {"cell": {"a": 6.051, "c": 8.512}, "sites": [["Zn", "4a", 0, 0.2298, 0], ["Zn", "4c", 0.2529, 0.2529, 0.625], ["Pt", "4b", 0.5, 0.2449, 0], ["O", "8d", 0.0148, 0.2609, 0.2442], ["O", "8d", 0.2554, 0.4775, 0.013]], "relaxed_in": "r²SCAN", "starting_structure": "a guess, made by putting other elements into another crystal's structure, and relaxing or resizing it with learned potentials"}, "ground_state": {"method": "r²SCAN", "program": "our DFT code", "energy_above_hull_meV_per_atom": 0, "magnetic_order": "none"}, "run_times": {"this_property": ["Our DFT code, r²SCAN single point with Bader charges (28 atoms, 108 k-points): 58 s on 4 vCPUs (AMD EPYC)."]}}